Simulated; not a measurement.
{"formula": "VRh3In2", "space_group": "P4/mmm", "property": "orbital make-up of the electronic states", "method": {"name": "r²SCAN, with Löwdin's projections of the states", "program": "our DFT code", "known_error": "In our tests on 61 crystals, our DFT code and VASP agreed within 0.05 eV on a centre and 1 point on a share nine times in ten, but another choice of orbitals often changes a share by 10 to 60% of itself, and typically moves a centre by 0.1 eV, or by 0.3 for an early metal's d and 0.7 for a metal's p."}, "notes": ["Our DFT code projects the states on free atoms' orbitals, made orthogonal by Löwdin's method, and our own script averages over energy, so counts and shares are approximate.", "A shell's centre is the mean energy of the middle 80% of its filled states, over all its element's atoms, and its marks are the means around their 10% and 90% points. Its count includes its share of the bonds, so a formally empty shell has one too.", "Energies are from the Fermi level, and states are counted down to −12 eV, or −17 for V 3d, In 5s and In 5p. A shell may have gaps between its marks, so its centre is a mean and needn't be a level. Weight in a distant band can pull a mark far out, and the centre too.", "Densities of states are of both spins, and are converged to about 5%, except beside narrow peaks and in dips. Those at the Fermi level are averaged over about 0.1 eV, so beside a steep edge they take in its tail.", "The rest of the states lies in shells that aren't named, such as most elements' outer s, or in no orbital, as between the atoms. Most metals' empty p shells aren't projected on, so their neighbours' counts and shares take in part of that weight.", "These states are calculated without spin–orbit coupling, which would split In 5p.", "The remaining notes are on the crystal's structure and ground state.", "r²SCAN can give a metal moments that are too large, or that the real one lacks, and can choose the wrong order."], "caution": "The crystal's structure or ground state is in some doubt; see the notes after the results.", "values": {"filled_shells": {"V 3d": {"electrons_per_atom": 3.7, "centre_eV": -2.36, "lower_mark_eV": -4.5, "upper_mark_eV": -0.3}, "Rh 4d": {"electrons_per_atom": 8.4, "centre_eV": -2.74, "lower_mark_eV": -4.6, "upper_mark_eV": -1.1}, "In 5s": {"electrons_per_atom": 1.0, "centre_eV": -6.9, "lower_mark_eV": -9.4, "upper_mark_eV": -3.3}, "In 5p": {"electrons_per_atom": 2.1, "centre_eV": -4.12, "lower_mark_eV": -7.9, "upper_mark_eV": -1.2}}, "states_at_the_fermi_level_per_eV_per_atom": 0.5, "mean_states_per_eV_per_atom_in_ranges_from_the_fermi_level": {"−1.5 to 0 eV": 0.77, "−0.3 to 0 eV": 0.56, "0 to 0.3 eV": 0.52, "0 to 1.5 eV": 0.78}, "shares_at_the_fermi_level_percent": {"Rh 4d": 43, "V 3d": 38, "In 5p": 11, "In 5s": 2, "the rest": 6}, "states_at_the_fermi_level_per_eV_per_atom_of_its_element": {"V 3d": 1.14, "Rh 4d": 0.43, "In 5s": 0.024, "In 5p": 0.16}}, "structure": {"cell": {"a": 2.995, "c": 10.408}, "sites": [["V", "1a", 0, 0, 0], ["Rh", "1d", 0.5, 0.5, 0.5], ["Rh", "2h", 0.5, 0.5, 0.1466], ["In", "2g", 0, 0, 0.3273]], "relaxed_in": "r²SCAN", "starting_structure": "a guess, made by putting other elements into a known structure and scaling its cell"}, "ground_state": {"method": "r²SCAN", "program": "our DFT code", "energy_above_hull_meV_per_atom": 35, "magnetic_order": "antiferromagnetic"}, "notes_on_the_results": {"notes": ["Within 1.5 eV of the Fermi level the density of states, per eV and atom and averaged over about 0.1 eV, is highest (1.31) at the lower end of that range. Within 1.5 eV of the Fermi level it is lowest (0.47) at +0.10 eV.", "The remaining notes are on the crystal's structure and ground state.", "The crystal's relaxation moved far from the starting structure.", "In its magnetic order, a distortion strains the crystal by up to 0.2% and shifts atoms by up to 0.10 Å, which is averaged out in the structure that is given."]}, "run_times": {"this_property": ["Our DFT code, r²SCAN single point with density of states (24 atoms, 144 k-points, 924-point k-mesh for the density of states, spin-polarised): 2.4 min on 16 vCPUs (AMD EPYC)."]}}